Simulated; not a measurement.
{"formula": "Ra2ThS6", "space_group": "P4_2/nmc", "property": "Bader charges", "method": {"name": "r²SCAN+rVV10, with Bader's analysis of the density", "program": "our DFT code", "known_error": "In our tests on over 100 crystals, our DFT code's and VASP's mean charges of an element differed by 0.01 e in the median, and by about 0.3 e at most, in perchlorates, where our DFT code's match a calculation with all the electrons."}, "notes": ["Sites are numbered by element in the order of the structure's list, and are given only where an element's atoms differ by 0.05 e or more.", "A Bader charge is not an oxidation state: in a salt it's usually smaller, and in an alloy it also counts how the atoms share the space.", "Our own script averages the atoms' charges, and gives any maximum of the density on a bond between two like atoms of a non-metal or metalloid to those atoms.", "The values leave out spin–orbit coupling.", "The remaining notes are on the crystal's structure and ground state.", "Nearly all the compounds of Ra from which the hull is built are copies of like elements' compounds, so a missing competing phase is likelier than usual.", "The gap in r²SCAN+rVV10 is typically 20 to 30% too narrow, by our tests."], "values": {"mean_charges_e": {"Ra": 1.55, "Th": 2.33, "S": -0.91}, "charges_of_unlike_sites_e": {"S1": -1.32, "S2": -0.7}, "mean_basin_volumes_Å3": {"Ra": 30.2, "Th": 19.7, "S": 28.7}}, "structure": {"origin_choice": 2, "cell": {"a": 5.577, "c": 16.223}, "sites": [["Ra", "4c", 0.75, 0.25, 0.1141], ["Th", "2a", 0.75, 0.25, 0.75], ["S", "4d", 0.25, 0.25, 0.2267], ["S", "8g", 0.25, 0.5629, 0.4164]], "relaxed_in": "r²SCAN+rVV10", "starting_structure": "a guess, made by putting other elements into another crystal's structure, with its cell estimated from like compounds, by learned potentials and a fit to DFT's volumes"}, "ground_state": {"method": "r²SCAN+rVV10", "program": "our DFT code", "energy_above_hull_meV_per_atom": 0, "magnetic_order": "none"}, "run_times": {"this_property": ["Our DFT code, r²SCAN+rVV10 single point with Bader charges (18 atoms, 100 k-points): 58 s on 4 vCPUs (Intel Xeon)."]}}